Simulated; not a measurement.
{"series": "Clusters of 5 atoms on Ru(0001)", "what_changes": "the metal", "about": "These values are gathered from the members' own records, and the series may have further members that aren't given here. A pair of members is compared in the methods that have both. The methods disagree on it if two put it in opposite orders, each by more than any stated margin, and it's otherwise too close to tell if one is within that margin. Signs are counted likewise. A percentage is null where the mean size is within the margin. Agreement between methods doesn't show that they're right.", "quantities": [{"quantity": "heaped less flat, for the whole cluster (positive if flat is lower), in eV", "methods_and_checks": ["Slab DFT in our DFT code, on the lowest flat and heaped clusters that a search with learned potentials and DFT found. Each semilocal method relaxed those, and any hybrid's or VASP's values are single points. A positive binding is a gain. One that breaks or much stretches a bond of the slab counts as reacted, and is used only where no other was found, or where most clusters react. A cluster is heaped if an atom sits on top of others, or stands over 1.2 Å above one and clearly further from the slab, so an upright one counts. Any other is called flat, and can be tilted, puckered or even three-dimensional. Either may be a saddle. This method missed our own marks against measurements. In r²SCAN+rVV10, dimers' binding on metals had a median error of 47% (0.09 eV; always guessing the measured median gives 34%), too strong in 6 of 14, with the right sign in 10 of 11 changes over 0.1 eV. Lone atoms' binding, nearly all on metals, had a median error of 26% (0.53 eV; always guessing the measured median gives 15%), too strong in 21 of 26, with the right sign in 48 of 62 changes over 0.1 eV. Whether the flat cluster of six is the lower gave the observed wetting in 50 of 59 pairs, and wrongly said 'wets' in 9 and 'does not wet' in 0, while guessing that metals alone are wetted gets 50. No nitride, silica or passivated face was among these. The search can miss a form's lowest cluster, and the slab, its mesh or a sheet's cell can be too small. A search of twice the effort from another seed, on 25 random pairs whose surface mostly stays intact, ended over 0.1 eV lower for 8 of 129 structures and as much higher for 1 (by at most 1.2 eV, or 11% of that one's binding against free atoms). It found 6 forms that the first hadn't, and missed 3. With a denser mesh (and a metal one layer thicker) or a wider sheet, the binding per atom of 12 clusters of four against free atoms moved by at most 0.09 eV (2%). Heaped less flat moved by at most 0.11 eV (10% of its mean size), but for one case whose new search missed the lowest heap, by 2.0 eV."], "members": [{"member": "Ag", "note": "Its own record lists doubts.", "r²SCAN+rVV10": 0.73, "RPBE": 0.49, "PBEsol": 0.7}, {"member": "Al", "note": "Its own record lists doubts.", "r²SCAN+rVV10": 1.96, "RPBE": 1.58, "PBEsol": 1.92}, {"member": "Au", "note": "Its own record lists doubts.", "r²SCAN+rVV10": 0.5, "RPBE": 0.31, "PBEsol": 0.5}, {"member": "Co", "note": "Its own record lists doubts.", "r²SCAN+rVV10": 1.23, "RPBE": 1.06}, {"member": "Cu", "note": "Its own record lists doubts.", "r²SCAN+rVV10": 1.05, "RPBE": 0.79, "PBEsol": 1.03}, {"member": "Fe", "note": "Its own record lists doubts.", "r²SCAN+rVV10": 1.21, "RPBE": 1.02}, {"member": "In", "note": "Its own record lists doubts.", "r²SCAN+rVV10": 0.9, "RPBE": 0.66, "PBEsol": 0.85}, {"member": "Ir", "note": "Its own record lists doubts.", "r²SCAN+rVV10": 1.45, "RPBE": 1.05, "PBEsol": 1.51}, {"member": "Mg", "note": "Its own record lists doubts.", "r²SCAN+rVV10": 1.09, "RPBE": 0.79, "PBEsol": 1.03}, {"member": "Mn", "note": "Its own record lists doubts.", "r²SCAN+rVV10": 1.61, "RPBE": 1.27, "PBEsol": 1.43}, {"member": "Mo", "r²SCAN+rVV10": 1.33, "RPBE": 1.22, "PBEsol": 1.33}, {"member": "Nb", "note": "Its own record lists doubts.", "r²SCAN+rVV10": 1.7, "RPBE": 1.37, "PBEsol": 1.51}, {"member": "Ni", "note": "Its own record lists doubts.", "r²SCAN+rVV10": 1.27, "RPBE": 1.28}, {"member": "Pd", "note": "Its own record lists doubts.", "r²SCAN+rVV10": 1.45, "RPBE": 1.18, "PBEsol": 1.44}, {"member": "Pt", "note": "Its own record lists doubts.", "r²SCAN+rVV10": 1.33, "RPBE": 1.04, "PBEsol": 1.31}, {"member": "Rh", "note": "Its own record lists doubts.", "r²SCAN+rVV10": 1.63, "RPBE": 1.28, "PBEsol": 1.57}, {"member": "Ru", "note": "Its own record lists doubts.", "r²SCAN+rVV10": 1.53, "RPBE": 1.26, "PBEsol": 1.59}, {"member": "Sb", "note": "Its own record lists doubts.", "r²SCAN+rVV10": 3.23, "RPBE": 2.75, "PBEsol": 2.96}, {"member": "Sn", "note": "Its own record lists doubts.", "r²SCAN+rVV10": 1.43, "RPBE": 1.16, "PBEsol": 1.35}, {"member": "Ta", "note": "Its own record lists doubts.", "r²SCAN+rVV10": 1.54, "RPBE": 1.2, "PBEsol": 1.38}, {"member": "Ti", "note": "Its own record lists doubts.", "r²SCAN+rVV10": 3.44, "RPBE": 3.21, "PBEsol": 3.69}, {"member": "W", "r²SCAN+rVV10": 0.92, "RPBE": 0.75, "PBEsol": 0.94}, {"member": "Zn", "note": "Its own record lists doubts.", "r²SCAN+rVV10": 0.7, "RPBE": 0.48, "PBEsol": 0.68}], "agreement": {"margin": 0.05, "RPBE against r²SCAN+rVV10": {"on_each_member's_sign": {"agree": 23, "disagree": 0}, "on_each_pair's_order": {"agree": 216, "disagree": 8, "too_close_to_tell": 29}, "mean_difference": -0.262, "mean_absolute_difference_as_percent_of_the_mean_size": 18.2, "mean_absolute_difference_in_changes_between_members_as_percent_of_their_mean_size": 16.6}, "PBEsol against r²SCAN+rVV10": {"on_each_member's_sign": {"agree": 20, "disagree": 0}, "on_each_pair's_order": {"agree": 167, "disagree": 6, "too_close_to_tell": 17}, "mean_difference": -0.04, "mean_absolute_difference_as_percent_of_the_mean_size": 5.4, "mean_absolute_difference_in_changes_between_members_as_percent_of_their_mean_size": 15.2}}}, {"quantity": "binding per atom, against lone adatoms, in eV", "methods_and_checks": ["Slab DFT in our DFT code, on the lowest flat and heaped clusters that a search with learned potentials and DFT found. Each semilocal method relaxed those, and any hybrid's or VASP's values are single points. A positive binding is a gain. One that breaks or much stretches a bond of the slab counts as reacted, and is used only where no other was found, or where most clusters react. A cluster is heaped if an atom sits on top of others, or stands over 1.2 Å above one and clearly further from the slab, so an upright one counts. Any other is called flat, and can be tilted, puckered or even three-dimensional. Either may be a saddle. This method missed our own marks against measurements. In r²SCAN+rVV10, dimers' binding on metals had a median error of 47% (0.09 eV; always guessing the measured median gives 34%), too strong in 6 of 14, with the right sign in 10 of 11 changes over 0.1 eV. Lone atoms' binding, nearly all on metals, had a median error of 26% (0.53 eV; always guessing the measured median gives 15%), too strong in 21 of 26, with the right sign in 48 of 62 changes over 0.1 eV. Whether the flat cluster of six is the lower gave the observed wetting in 50 of 59 pairs, and wrongly said 'wets' in 9 and 'does not wet' in 0, while guessing that metals alone are wetted gets 50. No nitride, silica or passivated face was among these. The search can miss a form's lowest cluster, and the slab, its mesh or a sheet's cell can be too small. A search of twice the effort from another seed, on 25 random pairs whose surface mostly stays intact, ended over 0.1 eV lower for 8 of 129 structures and as much higher for 1 (by at most 1.2 eV, or 11% of that one's binding against free atoms). It found 6 forms that the first hadn't, and missed 3. With a denser mesh (and a metal one layer thicker) or a wider sheet, the binding per atom of 12 clusters of four against free atoms moved by at most 0.09 eV (2%). Heaped less flat moved by at most 0.11 eV (10% of its mean size), but for one case whose new search missed the lowest heap, by 2.0 eV."], "members": [{"member": "Ag", "note": "Its own record lists doubts.", "r²SCAN+rVV10": 0.17, "RPBE": 0.05, "PBEsol": 0.17}, {"member": "Al", "note": "Its own record lists doubts.", "r²SCAN+rVV10": 0.2, "RPBE": 0.21, "PBEsol": 0.22}, {"member": "Au", "note": "Its own record lists doubts.", "r²SCAN+rVV10": 0.15, "RPBE": 0.0, "PBEsol": 0.17}, {"member": "Bi", "note": "Its own record lists doubts.", "r²SCAN+rVV10": 0.02, "RPBE": -0.01, "PBEsol": 0.04}, {"member": "Co", "note": "Its own record lists doubts.", "r²SCAN+rVV10": 0.39, "RPBE": 0.33}, {"member": "Cu", "note": "Its own record lists doubts.", "r²SCAN+rVV10": 0.3, "RPBE": 0.2, "PBEsol": 0.29}, {"member": "Fe", "note": "Its own record lists doubts.", "r²SCAN+rVV10": 0.17, "RPBE": 0.17}, {"member": "In", "note": "Its own record lists doubts.", "r²SCAN+rVV10": 0.13, "RPBE": 0.04, "PBEsol": 0.13}, {"member": "Ir", "note": "Its own record lists doubts.", "r²SCAN+rVV10": 0.56, "RPBE": 0.43, "PBEsol": 0.63}, {"member": "Mg", "note": "Its own record lists doubts.", "r²SCAN+rVV10": -0.12, "RPBE": -0.07, "PBEsol": -0.13}, {"member": "Mn", "note": "Its own record lists doubts.", "r²SCAN+rVV10": 0.1, "RPBE": 0.14, "PBEsol": 0.21}, {"member": "Mo", "r²SCAN+rVV10": 0.05, "RPBE": 0.07, "PBEsol": 0.14}, {"member": "Nb", "note": "Its own record lists doubts.", "r²SCAN+rVV10": -0.18, "RPBE": -0.15, "PBEsol": -0.12}, {"member": "Ni", "note": "Its own record lists doubts.", "r²SCAN+rVV10": 0.37, "RPBE": 0.28}, {"member": "Pd", "note": "Its own record lists doubts.", "r²SCAN+rVV10": 0.31, "RPBE": 0.19, "PBEsol": 0.34}, {"member": "Pt", "note": "Its own record lists doubts.", "r²SCAN+rVV10": 0.35, "RPBE": 0.2, "PBEsol": 0.41}, {"member": "Rh", "note": "Its own record lists doubts.", "r²SCAN+rVV10": 0.43, "RPBE": 0.33, "PBEsol": 0.49}, {"member": "Ru", "note": "Its own record lists doubts.", "r²SCAN+rVV10": 0.49, "RPBE": 0.42, "PBEsol": 0.57}, {"member": "Sb", "note": "Its own record lists doubts.", "r²SCAN+rVV10": 0.0, "RPBE": -0.02, "PBEsol": 0.04}, {"member": "Sn", "note": "Its own record lists doubts.", "r²SCAN+rVV10": 0.17, "RPBE": 0.12, "PBEsol": 0.19}, {"member": "Ta", "note": "Its own record lists doubts.", "r²SCAN+rVV10": -0.11, "RPBE": -0.11, "PBEsol": -0.09}, {"member": "Ti", "note": "Its own record lists doubts.", "r²SCAN+rVV10": -0.16, "RPBE": -0.12, "PBEsol": -0.15}, {"member": "W", "r²SCAN+rVV10": 0.09, "RPBE": 0.07, "PBEsol": 0.16}, {"member": "Zn", "note": "Its own record lists doubts.", "r²SCAN+rVV10": 0.12, "RPBE": 0.03, "PBEsol": 0.11}], "agreement": {"margin": 0.04, "RPBE against r²SCAN+rVV10": {"on_each_member's_sign": {"agree": 19, "disagree": 0, "too_close_to_tell": 5}, "on_each_pair's_order": {"agree": 220, "disagree": 4, "too_close_to_tell": 52}, "mean_difference": -0.05, "mean_absolute_difference_as_percent_of_the_mean_size": 30.7, "mean_absolute_difference_in_changes_between_members_as_percent_of_their_mean_size": 31.8}, "PBEsol against r²SCAN+rVV10": {"on_each_member's_sign": {"agree": 19, "disagree": 0, "too_close_to_tell": 2}, "on_each_pair's_order": {"agree": 174, "disagree": 0, "too_close_to_tell": 36}, "mean_difference": 0.0357, "mean_absolute_difference_as_percent_of_the_mean_size": 19.2, "mean_absolute_difference_in_changes_between_members_as_percent_of_their_mean_size": 17.1}}}, {"quantity": "energy per atom over the bulk metal, in eV", "methods_and_checks": ["Slab DFT in our DFT code, on the lowest flat and heaped clusters that a search with learned potentials and DFT found. Each semilocal method relaxed those, and any hybrid's or VASP's values are single points. A positive binding is a gain. One that breaks or much stretches a bond of the slab counts as reacted, and is used only where no other was found, or where most clusters react. A cluster is heaped if an atom sits on top of others, or stands over 1.2 Å above one and clearly further from the slab, so an upright one counts. Any other is called flat, and can be tilted, puckered or even three-dimensional. Either may be a saddle. This method missed our own marks against measurements. In r²SCAN+rVV10, dimers' binding on metals had a median error of 47% (0.09 eV; always guessing the measured median gives 34%), too strong in 6 of 14, with the right sign in 10 of 11 changes over 0.1 eV. Lone atoms' binding, nearly all on metals, had a median error of 26% (0.53 eV; always guessing the measured median gives 15%), too strong in 21 of 26, with the right sign in 48 of 62 changes over 0.1 eV. Whether the flat cluster of six is the lower gave the observed wetting in 50 of 59 pairs, and wrongly said 'wets' in 9 and 'does not wet' in 0, while guessing that metals alone are wetted gets 50. No nitride, silica or passivated face was among these. The search can miss a form's lowest cluster, and the slab, its mesh or a sheet's cell can be too small. A search of twice the effort from another seed, on 25 random pairs whose surface mostly stays intact, ended over 0.1 eV lower for 8 of 129 structures and as much higher for 1 (by at most 1.2 eV, or 11% of that one's binding against free atoms). It found 6 forms that the first hadn't, and missed 3. With a denser mesh (and a metal one layer thicker) or a wider sheet, the binding per atom of 12 clusters of four against free atoms moved by at most 0.09 eV (2%). Heaped less flat moved by at most 0.11 eV (10% of its mean size), but for one case whose new search missed the lowest heap, by 2.0 eV."], "members": [{"member": "Ag", "note": "Its own record lists doubts.", "r²SCAN+rVV10": -0.01, "RPBE": -0.17, "PBEsol": -0.04}, {"member": "Al", "note": "Its own record lists doubts.", "r²SCAN+rVV10": -0.96, "RPBE": -0.78, "PBEsol": -0.91}, {"member": "Au", "note": "Its own record lists doubts.", "r²SCAN+rVV10": -0.09, "RPBE": -0.29, "PBEsol": -0.12}, {"member": "Co", "note": "Its own record lists doubts.", "r²SCAN+rVV10": 0.48, "RPBE": 0.48}, {"member": "Cu", "note": "Its own record lists doubts.", "r²SCAN+rVV10": 0.2, "RPBE": 0.05, "PBEsol": 0.17}, {"member": "Fe", "note": "Its own record lists doubts.", "r²SCAN+rVV10": 0.35, "RPBE": 0.36}, {"member": "Ir", "note": "Its own record lists doubts.", "r²SCAN+rVV10": 0.88, "RPBE": 0.67, "PBEsol": 0.87}, {"member": "Mg", "note": "Its own record lists doubts.", "r²SCAN+rVV10": -0.77, "RPBE": -0.58, "PBEsol": -0.75}, {"member": "Mo", "r²SCAN+rVV10": 0.88, "RPBE": 0.79, "PBEsol": 0.87}, {"member": "Nb", "note": "Its own record lists doubts.", "r²SCAN+rVV10": 0.07, "RPBE": 0.14, "PBEsol": 0.17}, {"member": "Ni", "note": "Its own record lists doubts.", "r²SCAN+rVV10": 0.43, "RPBE": 0.25}, {"member": "Pd", "note": "Its own record lists doubts.", "r²SCAN+rVV10": 0.02, "RPBE": -0.17, "PBEsol": 0.0}, {"member": "Pt", "note": "Its own record lists doubts.", "r²SCAN+rVV10": 0.18, "RPBE": -0.01, "PBEsol": 0.18}, {"member": "Rh", "note": "Its own record lists doubts.", "r²SCAN+rVV10": 0.45, "RPBE": 0.29, "PBEsol": 0.48}, {"member": "Ru", "note": "Its own record lists doubts.", "r²SCAN+rVV10": 0.92, "RPBE": 0.78, "PBEsol": 0.95}, {"member": "Ta", "note": "Its own record lists doubts.", "r²SCAN+rVV10": 0.37, "RPBE": 0.38, "PBEsol": 0.4}, {"member": "Ti", "note": "Its own record lists doubts.", "r²SCAN+rVV10": -0.84, "RPBE": -0.67, "PBEsol": -0.76}, {"member": "W", "r²SCAN+rVV10": 1.42, "RPBE": 1.27, "PBEsol": 1.33}, {"member": "Zn", "note": "Its own record lists doubts.", "r²SCAN+rVV10": -0.5, "RPBE": -0.52, "PBEsol": -0.5}], "agreement": {"margin": 0.04, "RPBE against r²SCAN+rVV10": {"on_each_member's_sign": {"agree": 16, "disagree": 0, "too_close_to_tell": 3}, "on_each_pair's_order": {"agree": 157, "disagree": 6, "too_close_to_tell": 8}, "mean_difference": -0.0637, "mean_absolute_difference_as_percent_of_the_mean_size": 25.2, "mean_absolute_difference_in_changes_between_members_as_percent_of_their_mean_size": 21.2}, "PBEsol against r²SCAN+rVV10": {"on_each_member's_sign": {"agree": 14, "disagree": 0, "too_close_to_tell": 2}, "on_each_pair's_order": {"agree": 112, "disagree": 0, "too_close_to_tell": 8}, "mean_difference": 0.0075, "mean_absolute_difference_as_percent_of_the_mean_size": 6.5, "mean_absolute_difference_in_changes_between_members_as_percent_of_their_mean_size": 6.6}}}]}